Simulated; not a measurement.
{"property": "migration barrier, by several methods", "host": "GaP", "host_structure": "zinc-blende", "defect": "interstitial Sb", "charge": 1, "unpaired_electrons": 0, "definition": "The highest point of the lowest path that was found on which the guest can travel without end in at least one direction, counted from the defect's lowest form (a form is a relaxed local minimum), at a fixed charge and spin. As for diffusion in equilibrium, the path needn't pass through that form, though a guest that starts there has to get out of it first. The guest may take a host atom's site while that atom stays beside it (within 3.3 Å for the lowest form, unless the path has a lower one, and about 4.7 Å on the way, or 0.3 Å more in the larger cell). It leaves out the energy to form the defect, and any trapping at others. That path is r²SCAN's, for travel in all three dimensions. A rough first look in r²SCAN tried the charges +3, +1, 0 and −1. This one was taken as the lowest of those over part of the gap. It needn't be the stable one at a given Fermi level.", "in_every_method": "The structures are r²SCAN's, in fixed supercells on the host's r²SCAN lattice, and the other methods' values are at those. A method shares the doubts of those that it builds on. There is no zero-point, thermal or spin–orbit term, and the two functionals have no added dispersion term. The values are for supercells with no spin polarisation, and a state with opposite moments on two parts of the defect can be lower. A charged cell has a uniform background, and no correction, which would nearly cancel in a barrier.", "check_against_measurements": "The measured barriers were of guests and vacancies, mostly in silicon, all under 2.1 eV, and none of a halogen. RPA+ and CCSD(T) came no nearer than r²SCAN. The search can miss a lower form or path, which no later method would mend, and a measured barrier can include trapping or be along a harder direction.", "methods": [{"method": "r²SCAN", "program": "dft", "how": "Plane-wave PAW DFT, on the host's r²SCAN lattice, with the supercell fixed and all atoms free. Forms were relaxed from many starts and joined by climbing-image elastic bands, in r²SCAN at 420 eV, in 64 sites with 2×2×2 k-points. The search then went on from its low forms and hops in 216 sites with one mean-value k-point. In all it took 218 relaxations and 131 bands in r²SCAN. r²SCAN's barrier is from single points on the deciding structures, at 520 eV with 2×2×2 k-points. Those runs were made earlier, and aren't among the times below.", "known_error": "It missed 20 measured barriers in covalent semiconductors by 0.11 eV on average (at worst 0.75 too low).", "barrier_eV": 1.25}, {"method": "HSE06", "program": "dft", "how": "r²SCAN's value, plus the change from r²SCAN to HSE06 in self-consistent single points, in 64 sites at 520 eV with 2×2×2 k-points.", "known_error": "It missed 20 measured barriers in covalent semiconductors by 0.14 eV on average (at worst 0.76 too low).", "barrier_eV": 1.25}, {"method": "RPA+ on r²SCAN's orbitals", "program": "dft", "how": "r²SCAN's value, plus the change from r²SCAN to exact exchange with random-phase correlation and a local short-range correction, evaluated once on r²SCAN's orbitals. That is for the whole cell of 64 sites at 500 eV, without the cores' correlation, at the one k-point (½, ½, 0).", "known_error": "It missed 19 measured barriers in covalent semiconductors by 0.11 eV on average (at worst 0.78 too low). Another k-point moved its change by up to 0.24 eV in a test with a small gap, and by 0.03 or less in four others.", "barrier_eV": 1.17, "each_run_with_its_scf": ["22.2 minutes on 32 vCPUs, with 19 GiB", "36.4 minutes on 32 vCPUs, with 19 GiB"]}, {"method": "RPA+ on HSE06's orbitals", "program": "dft", "how": "HSE06's value, plus the change from HSE06 to exact exchange with random-phase correlation and a local short-range correction, evaluated once on HSE06's orbitals. That is for the whole cell of 64 sites at 500 eV, without the cores' correlation, at the one k-point (½, ½, 0).", "known_error": "It missed 20 measured barriers in covalent semiconductors by 0.11 eV on average (at worst 0.77 too low). Other k-points moved its change by up to 0.05 eV in five hops in Si and Ge.", "barrier_eV": 1.18, "each_run_with_its_scf": ["17.7 minutes on 32 vCPUs, with 25 GiB", "18.5 minutes on 32 vCPUs, with 25 GiB"]}, {"method": "CCSD(T) embedded in RPA+", "program": "dft", "how": "The value in RPA+ on HSE06's orbitals, plus the change when coupled cluster with singles, doubles and perturbative triples replaces it for 86 electrons on and around 1 Sb, 4 P and 4 Ga, in the same cell and at the same k-point. It keeps about 8 to 11 virtual natural orbitals for each occupied one, with an MP2 correction for more. The rest of the crystal stays in RPA+.", "known_error": "It missed 20 measured barriers in covalent semiconductors by 0.11 eV on average (at worst 0.73 too low). A larger region or more virtual orbitals moved it by up to 0.03 eV in five simple closed-shell hops.", "doubts": ["Some of these results are doubtful; see the notes after them."], "barrier_eV": 1.17, "each_run_with_its_scf_and_rpa": ["132.9 minutes on 60 vCPUs, with 52 GiB", "96.0 minutes on 60 vCPUs, with 54 GiB"], "notes_on_the_results": {"doubts": ["The region's orbitals weren't clearly set apart from the rest in both structures, so the two regions may not be alike."]}}], "warnings_in_those_runs": {"correlation_precision": "With these settings, the correlated method runs partly below double precision."}, "structures": {"about": "r²SCAN's places in the smaller cell, in Å, of the atoms near the change, at the minimum and then at the saddle, where like atoms are paired by nearness. The saddle needn't lie beside the minimum, so the arrows needn't show a single hop, and an atom's periodic image may be nearer to the guest than the place that is shown. A star marks CCSD(T)'s region.", "unit_cell_ang": [[5.451, 0.0, 0.0], [0.0, 5.451, 0.0], [0.0, 0.0, 5.451]], "supercell_ang": [[0.0, 0.0, 10.902], [10.902, 0.0, 0.0], [0.0, 10.902, 0.0]], "atoms": ["Sb* 0.00 0.00 0.00 → -0.18 -1.29 0.29", "P* 0.96 2.28 0.38 → 0.62 0.82 -0.51", "Ga* 1.24 1.42 2.39 → 1.42 1.56 1.55", "P* 2.91 2.92 -0.23 → 2.79 2.85 0.13", "P* 2.79 -0.06 3.02 → 2.68 0.03 2.83", "P* -0.26 2.86 3.26 → -0.05 2.78 2.87", "Ga* -1.54 1.50 -1.42 → -1.44 1.56 -1.31", "Ga* -1.46 -1.38 1.70 → -1.91 -1.57 2.02", "Ga* 1.54 -1.48 -1.39 → 1.68 -1.54 -1.57", "Ga 1.36 4.30 -1.43 → 1.36 4.15 -1.26", "P -0.03 2.82 -2.66 → -0.02 2.85 -2.68", "P 0.00 -2.72 2.91 → -0.05 -2.77 2.96", "P -2.73 -2.65 0.16 → -2.85 -2.77 0.16", "Ga -1.32 4.09 1.48 → -1.39 4.14 1.49", "P 2.75 0.02 -2.68 → 2.82 0.08 -2.72"]}, "run_times": ["r²SCAN single point, in the DFT code, 2 runs (65 atoms): 18 to 24 s each on 16 vCPUs (AMD EPYC, Intel Xeon).", "HSE06 single point, in the DFT code, 2 runs (65 atoms): 121 to 239 s each on 16 vCPUs (AMD EPYC, Intel Xeon).", "RPA+ single point on r²SCAN's orbitals, in the DFT code, 2 runs (65 atoms): 1,332 to 2,186 s each on 32 vCPUs (Intel Xeon).", "RPA+ single point on HSE06's orbitals, in the DFT code, 2 runs (65 atoms): 1,065 to 1,110 s each on 32 vCPUs (AMD EPYC).", "CCSD(T) within RPA+ single point on HSE06's orbitals, in the DFT code, 2 runs (65 atoms): 5,759 to 7,978 s each on 60 vCPUs (Intel Xeon)."]}